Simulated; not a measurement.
{"series": "Ordered monolayers: R–NH₂ → RNH₂*; bare Cu(100); 3.94 molecules per nm²", "what_changes": "the tail", "about": "These values are gathered from the members' own records, and the series may have further members that aren't given here. A pair of members is compared in the methods that have both. The methods disagree on it if two put it in opposite orders, each by more than any stated margin, and it's otherwise too close to tell if one is within that margin. Signs are counted likewise. A percentage is null where the mean size is within the margin. Agreement between methods doesn't show that they're right.", "quantities": [{"quantity": "the energy of the equation, per molecule, in eV", "methods_and_checks": ["Plane-wave PAW DFT in VASP 6.6.1, at 0 K with no vibrations. rev-vdW-DF2 relaxed the structures, and r²SCAN+rVV10, optB88-vdW and BEEF-vdW are single points on those. These calculations missed our marks against measured monolayers, as their changes of work function are off by 69 to 87%, mostly too negative, and their energies are unchecked. A second, harder search of 55 random layers found a packing over 0.1 eV lower for 3 of them, by up to 0.3 eV (16%). It moved their changes of work function, which depend strongly on the packing, by about 0.14 eV (12%) on average, and by up to 1.6 eV."], "members": [{"member": "R = butyl", "rev-vdW-DF2": -0.96, "r²SCAN+rVV10": -1.12, "optB88-vdW": -1.11, "BEEF-vdW": -0.55}, {"member": "R = phenyl", "note": "Not every molecule has a bond to the face, going by distances.", "rev-vdW-DF2": -0.91, "r²SCAN+rVV10": -1.05, "optB88-vdW": -1.08, "BEEF-vdW": -0.61}, {"member": "R = octyl", "rev-vdW-DF2": -1.31, "r²SCAN+rVV10": -1.47, "optB88-vdW": -1.6, "BEEF-vdW": -0.83}, {"member": "R = octadecyl", "rev-vdW-DF2": -2.18, "r²SCAN+rVV10": -2.37, "optB88-vdW": -2.83, "BEEF-vdW": -1.46}], "agreement": {"margin": 0.1, "all methods": {"on_each_member's_sign": {"agree": 4, "disagree": 0}, "on_each_pair's_order": {"agree": 5, "disagree": 0, "too_close_to_tell": 1}}, "r²SCAN+rVV10 against rev-vdW-DF2": {"on_each_member's_sign": {"agree": 4, "disagree": 0}, "on_each_pair's_order": {"agree": 5, "disagree": 0, "too_close_to_tell": 1}, "mean_difference": -0.163, "mean_absolute_difference_as_percent_of_the_mean_size": 12.1, "mean_absolute_difference_in_changes_between_members_as_percent_of_their_mean_size": 3.6}, "optB88-vdW against rev-vdW-DF2": {"on_each_member's_sign": {"agree": 4, "disagree": 0}, "on_each_pair's_order": {"agree": 5, "disagree": 0, "too_close_to_tell": 1}, "mean_difference": -0.315, "mean_absolute_difference_as_percent_of_the_mean_size": 23.5, "mean_absolute_difference_in_changes_between_members_as_percent_of_their_mean_size": 38.9}, "BEEF-vdW against rev-vdW-DF2": {"on_each_member's_sign": {"agree": 4, "disagree": 0}, "on_each_pair's_order": {"agree": 5, "disagree": 0, "too_close_to_tell": 1}, "mean_difference": 0.478, "mean_absolute_difference_as_percent_of_the_mean_size": 35.6, "mean_absolute_difference_in_changes_between_members_as_percent_of_their_mean_size": 32.0}}}, {"quantity": "the change of work function, in eV", "methods_and_checks": ["Plane-wave PAW DFT in VASP 6.6.1, at 0 K with no vibrations. rev-vdW-DF2 relaxed the structures, and r²SCAN+rVV10, optB88-vdW and BEEF-vdW are single points on those. These calculations missed our marks against measured monolayers, as their changes of work function are off by 69 to 87%, mostly too negative, and their energies are unchecked. A second, harder search of 55 random layers found a packing over 0.1 eV lower for 3 of them, by up to 0.3 eV (16%). It moved their changes of work function, which depend strongly on the packing, by about 0.14 eV (12%) on average, and by up to 1.6 eV."], "members": [{"member": "R = butyl", "rev-vdW-DF2": -2.4, "r²SCAN+rVV10": -2.46, "optB88-vdW": -2.36, "BEEF-vdW": -2.35}, {"member": "R = phenyl", "note": "Not every molecule has a bond to the face, going by distances.", "rev-vdW-DF2": -1.16, "r²SCAN+rVV10": -1.2, "optB88-vdW": -1.13, "BEEF-vdW": -1.06}, {"member": "R = octyl", "rev-vdW-DF2": -2.38, "r²SCAN+rVV10": -2.44, "optB88-vdW": -2.26, "BEEF-vdW": -2.33}, {"member": "R = octadecyl", "rev-vdW-DF2": -2.4, "r²SCAN+rVV10": -2.46, "optB88-vdW": -2.41, "BEEF-vdW": -2.36}], "agreement": {"margin": 0.3, "all methods": {"on_each_member's_sign": {"agree": 4, "disagree": 0}, "on_each_pair's_order": {"agree": 3, "disagree": 0, "too_close_to_tell": 3}}, "r²SCAN+rVV10 against rev-vdW-DF2": {"on_each_member's_sign": {"agree": 4, "disagree": 0}, "on_each_pair's_order": {"agree": 3, "disagree": 0, "too_close_to_tell": 3}, "mean_difference": -0.055, "mean_absolute_difference_as_percent_of_the_mean_size": 2.6, "mean_absolute_difference_in_changes_between_members_as_percent_of_their_mean_size": 1.6}, "optB88-vdW against rev-vdW-DF2": {"on_each_member's_sign": {"agree": 4, "disagree": 0}, "on_each_pair's_order": {"agree": 3, "disagree": 0, "too_close_to_tell": 3}, "mean_difference": 0.045, "mean_absolute_difference_as_percent_of_the_mean_size": 2.4, "mean_absolute_difference_in_changes_between_members_as_percent_of_their_mean_size": 10.7}, "BEEF-vdW against rev-vdW-DF2": {"on_each_member's_sign": {"agree": 4, "disagree": 0}, "on_each_pair's_order": {"agree": 3, "disagree": 0, "too_close_to_tell": 3}, "mean_difference": 0.06, "mean_absolute_difference_as_percent_of_the_mean_size": 2.9, "mean_absolute_difference_in_changes_between_members_as_percent_of_their_mean_size": 4.8}}}]}